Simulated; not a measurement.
{"material": "P2/c GdTaO₄(001) on P4bm Ba₂TiSi₂O₈(100)", "family": "junctions of semiconductors and insulators", "design": {"substrate": "Ba2TiSi2O8", "film": "GdTaO4", "fit": 1}, "method": "One abrupt interface between two stoichiometric slabs in vacuum, at 0 K, with the film strained to the substrate. Indices are on the axes of each space group's standard setting. Each crystal was relaxed beforehand in r²SCAN+rVV10 in VASP. The learned potential PET-MAD ranked its faces and endings, and with D3 chose the arrangement, and but for magnetic metals and some other magnets set the film's thinning and inner displacements and each slab's far face, which DFT holds as they are. r²SCAN+rVV10 in our DFT code (PAW, 480 eV, dipole correction) relaxed up to 6 Å on each side of the interface, and the same atoms of each slab alone, for up to three pairs of endings. The values are those of the pair with the highest work of separation less the cost of its two cuts, which is the potential's less what the bare slabs gain in DFT. Band edges are those of the unstrained bulk crystals in HSE06, plus any spin–orbit shift from r²SCAN in VASP, lined up by the atoms' potentials in each slab's middle, and followed to the interface along any field there.", "check_against_measurements": {"summary": "The valence offsets were compared with published measurements on 103 pairs, whatever face was measured, and the conduction offsets on 40, many of them derived from measured gaps. They were 0.91 and 0.93 eV off (root mean square). Half of the valence offsets were within 0.38 eV, but 19 missed by over 1 eV, and the worst by 3.9 eV. Sorted afterwards, those with a face that is said to be made neutral by a partly filled plane, or with a warning of a field, did no better than predicting no change, and those with a gap of over 6 eV were about 1.2 eV off. The work and the dipole are unchecked. About a fifth of the library was added after this comparison: most of its magnets, ordered alloys and semimetals, every crystal of over 24 atoms, and those with Pr, Nd or a noble gas.", "properties": {"valence offset": {"bar": "missed, with a mean error in a change of 0.92 eV, against a bar of 0.35 and 1.76 for predicting no change", "least_change_taken_as_resolved": "0.95 eV"}, "conduction offset": {"bar": "missed, with a mean error in a change of 0.70 eV, against a bar of 0.35 and 1.42 for predicting no change", "least_change_taken_as_resolved": "0.95 eV"}}}, "known_limit": "Where our DFT code holds a lanthanide's 4f shell in the core, it uses pslibrary's PAW files with an added f projector. That projector was set by agreement with VASP, so a repeat in VASP isn't wholly independent.", "warnings": ["The 4f electrons of Gd are held in the core, as for a trivalent atom, by pslibrary's PAW files with an added f projector that was set by agreement with VASP.", "Only those faces of Ba₂TiSi₂O₈ that have small cells were tried, so it may have one of lower energy.", "Nothing tests how far the two crystals would react in time, or whether this interface could be grown. Other faces, endings or oxygen contents can give very different values."], "caution": "Some of these results are doubtful; see the notes after them.", "substrate": {"formula": "Ba2TiSi2O8", "space_group": "P4bm", "lattice_lengths_A": [8.534, 8.534, 5.156], "face": "(100)", "cells_in_the_ending": 1, "outer_planes_before_relaxing": "O, Ba at 1.0 Å, SiO at 1.4 Å, O at 1.8 Å", "on_the_relaxed_bare_face": "each element's outermost atom lies at a depth of 0.0 Å for O, 0.8 Å for Ba, 1.2 Å for Si and 2.6 Å for Ti", "hse06_gap_eV": 5.86, "r2scan_rvv10_gap_without_spin_orbit_coupling_eV": 4.41, "spin_orbit_coupling_included": true, "bare_ionisation_energy_eV": 7.6, "bare_electron_affinity_eV": 1.73}, "film": {"formula": "GdTaO4", "space_group": "P2/c", "lattice_lengths_A": [5.141, 5.462, 5.326], "face": "(001)", "cells_in_the_ending": 1, "outer_planes_before_relaxing": "O, O at 0.5 Å, GdTa at 1.3 Å, O at 2.1 Å (the cut goes through a plane of O₂, and leaves it partly filled, with O)", "on_the_relaxed_bare_face": "each element's outermost atom lies at a depth of 0.0 Å for O, 1.0 Å for Gd and 1.1 Å for Ta", "note": "The lattice lengths are the unstrained crystal's, and the bare levels the strained film's.", "hse06_gap_eV": 5.6, "r2scan_rvv10_gap_without_spin_orbit_coupling_eV": 4.54, "spin_orbit_coupling_included": true, "bare_ionisation_energy_eV": 8.12, "bare_electron_affinity_eV": 2.52}, "fit": "3 cells of GdTaO₄(001) on 2 of Ba₂TiSi₂O₈(100), with [100] along [001], in 88.0 Å² and 256 atoms; the film is strained by +4.2% and +0.3% in the plane and −1.1% along its normal", "values": {"valence_offset_eV": 0.67, "conduction_offset_eV": 0.41, "work_of_separation_J_per_m2": 0.89, "shortest_distance_across_A": 2.15, "interface_dipole_eV": 1.2, "alignment": "staggered (type II), with the lower conduction edge in Ba₂TiSi₂O₈ and the higher valence edge in GdTaO₄"}, "standard_errors": {}, "definitions": {"valence_offset_eV": "The film's valence edge less the substrate's.", "conduction_offset_eV": "The film's conduction edge less the substrate's.", "work_of_separation_J_per_m2": "The energy to part the interface into two relaxed slabs, with the film still strained.", "shortest_distance_across_A": "The shortest distance between an atom of the substrate and one of the film.", "interface_dipole_eV": "How far joining raises the film's levels against the substrate's, from where a common vacuum level puts them."}, "search": ["the learned potential PET-MAD, with D3's dispersion, relaxed 32 placings, and has a work of separation of 0.91 J/m² for this one", "Ba₂TiSi₂O₈ ends, before relaxing and in one cell of its face, in O, Ba at 1.0 Å, SiO at 1.4 Å, O at 1.8 Å", "GdTaO₄ ends, before relaxing and in one cell of its face, in O, O at 0.5 Å, GdTa at 1.3 Å, O at 2.1 Å (the cut goes through a plane of O₂, and leaves it partly filled, with O)", "the potential has no spin, and was given Y in place of Gd"], "other_endings": [], "bonding": "shortest distance across 2.15 Å (Gd–O, the film's atom first); contacts within 1.17 times their covalent radii and 0.7 Å of both atoms' shortest: Gd–O 2.3 per nm² at 2.15–2.45 Å, Ta–O 1.1 per nm² at 2.29 Å, O–Ba 5.7 per nm² at 2.53–3.15 Å, Ta–Ba 1.1 per nm² at 3.26 Å", "structure": {"cell_A": [[5.156, 0.0, 0.0], [0.0, 17.069, 0.0], [0.0, 0.0, 53.76]], "symbols": "O Ba Si O O Ti O O O O Si Ba O O Ba Si O O Ti O O O O Si Ba O O Ba Si O O Ti O O O O Si Ba O O Ba Si O O Ti O O O O Si Ba O O Ba Si O O Ti O O O O Si Ba O O Ba Si O O Ti O O O O Si Ba O O Ba Si O O Ti O O O O Si Ba O O Ba Si O O Ti O O O O Si Ba O O Ba Si O O Ti O O O O Si Ba O O Ba Si O O Ti O O O O Si Ba O O O Gd Ta O O O O Gd Ta O O O O Gd Ta O O O O Gd Ta O O O O Gd Ta O O O O Gd Ta O O O O Gd Ta O O O O Gd Ta O O O O Gd Ta O O O O Gd Ta O O O O Gd Ta O O O O Gd Ta O O O O Gd Ta O O O O Gd Ta O O O O Gd Ta O O O O Gd Ta O O O O Gd Ta O O O O Gd Ta O O O O Gd Ta O O O O Gd Ta O O O O Gd Ta O O", "substrate_atoms": 130, "positions_from_the_learned_potential_A": [[2.99, 4.75, 6.66], [5.01, 3.49, 7.4], [2.45, 5.61, 7.89], [0.86, 5.6, 8.09], [3.02, 7.14, 8.17], [2.59, 0.08, 9.24], [0.94, 0.11, 9.53], [3.09, 4.7, 9.23], [3.16, 1.97, 9.24], [0.94, 3.3, 10.01], [2.53, 3.33, 10.0], [0.02, 5.88, 10.49], [3.29, 7.96, 10.86], [3.18, 3.44, 11.51], [0.01, 1.59, 11.81], [2.62, 7.44, 12.27], [1.04, 7.46, 12.32], [3.33, 6.03, 12.65], [2.76, 4.27, 13.31], [1.06, 4.27, 13.31], [3.25, 0.0, 13.31], [3.33, 2.5, 13.97], [1.05, 1.07, 14.38], [2.64, 1.09, 14.4], [5.14, 7.06, 14.79], [3.33, 4.93, 15.08], [3.33, 0.66, 15.81], [5.14, 2.79, 16.1], [2.64, 5.36, 16.49], [1.05, 5.34, 16.5], [3.33, 6.77, 16.92], [2.76, 0.0, 17.58], [1.06, 0.0, 17.58], [3.25, 4.27, 17.58], [3.33, 1.77, 18.24], [1.05, 3.19, 18.65], [2.64, 3.17, 18.67], [5.14, 5.75, 19.06], [3.33, 7.88, 19.34], [3.33, 3.61, 20.08], [5.14, 1.48, 20.37], [2.64, 7.44, 20.75], [1.05, 7.46, 20.77], [3.33, 6.03, 21.19], [2.76, 4.27, 21.85], [1.06, 4.27, 21.85], [3.25, 0.0, 21.85], [3.33, 2.5, 22.5], [1.03, 1.1, 22.87], [2.61, 1.1, 22.88], [5.12, 6.98, 23.33], [3.19, 5.02, 23.67], [3.27, 0.55, 24.26], [5.09, 2.64, 24.78], [2.47, 5.25, 25.12], [0.89, 5.25, 25.05], [3.07, 6.66, 25.78], [2.59, 16.98, 25.87], [0.92, 16.8, 25.69], [3.02, 3.97, 26.07], [2.95, 1.43, 26.81], [0.84, 3.1, 27.19], [2.4, 2.92, 27.3], [4.8, 5.4, 27.51], [3.21, 3.25, 28.64], [2.99, 13.29, 6.66], [5.01, 12.03, 7.4], [2.45, 14.14, 7.89], [0.86, 14.14, 8.09], [3.02, 15.68, 8.17], [2.59, 8.61, 9.24], [0.94, 8.64, 9.53], [3.09, 13.23, 9.23], [3.16, 10.5, 9.24], [0.94, 11.83, 10.01], [2.53, 11.86, 10.0], [0.02, 14.41, 10.49], [3.29, 16.49, 10.86], [3.18, 11.98, 11.51], [0.01, 10.12, 11.81], [2.62, 15.98, 12.27], [1.04, 15.99, 12.32], [3.33, 14.57, 12.65], [2.76, 12.8, 13.31], [1.06, 12.8, 13.31], [3.25, 8.53, 13.31], [3.33, 11.04, 13.97], [1.05, 9.61, 14.38], [2.64, 9.63, 14.4], [5.14, 15.59, 14.79], [3.33, 13.46, 15.08], [3.33, 9.19, 15.81], [5.14, 11.32, 16.1], [2.64, 13.89, 16.49], [1.05, 13.88, 16.5], [3.33, 15.3, 16.92], [2.76, 8.53, 17.58], [1.06, 8.53, 17.58], [3.25, 12.8, 17.58], [3.33, 10.3, 18.24], [1.05, 11.73, 18.65], [2.64, 11.71, 18.67], [5.14, 14.28, 19.06], [3.33, 16.41, 19.34], [3.33, 12.14, 20.08], [5.14, 10.01, 20.37], [2.64, 15.98, 20.75], [1.05, 16.0, 20.77], [3.33, 14.57, 21.19], [2.76, 12.8, 21.85], [1.06, 12.8, 21.85], [3.25, 8.53, 21.85], [3.33, 11.04, 22.5], [1.03, 9.62, 22.84], [2.61, 9.64, 22.89], [0.04, 15.5, 23.29], [3.41, 13.48, 23.68], [3.25, 9.14, 24.31], [5.13, 11.19, 24.74], [2.74, 13.75, 25.14], [1.15, 13.79, 25.0], [3.3, 15.17, 25.81], [2.57, 8.56, 25.96], [0.91, 8.56, 25.7], [3.3, 12.63, 26.23], [3.12, 10.08, 26.96], [0.97, 11.68, 26.97], [2.51, 11.58, 27.35], [0.37, 14.29, 27.41], [2.74, 12.28, 28.82], [3.68, 6.87, 47.1], [1.73, 4.42, 46.85], [0.23, 8.44, 45.93], [2.84, 5.65, 46.03], [4.19, 4.51, 45.3], [1.54, 6.61, 44.9], [4.03, 7.23, 44.52], [1.44, 9.23, 44.2], [0.05, 5.41, 43.44], [2.65, 8.0, 43.41], [3.8, 9.25, 42.62], [1.3, 7.27, 42.14], [3.66, 6.53, 42.09], [1.14, 4.6, 41.6], [4.92, 8.45, 40.83], [2.33, 5.81, 40.83], [3.53, 4.6, 40.05], [1.02, 6.48, 39.49], [3.34, 7.31, 39.55], [0.83, 9.19, 38.98], [4.6, 5.34, 38.21], [2.03, 7.98, 38.21], [3.22, 9.19, 37.44], [0.71, 7.3, 36.87], [3.03, 6.48, 36.93], [0.52, 4.6, 36.37], [4.29, 8.45, 35.59], [1.71, 5.81, 35.59], [2.91, 4.6, 34.82], [0.39, 6.5, 34.31], [2.74, 7.29, 34.34], [0.22, 9.28, 33.81], [3.98, 5.37, 32.92], [1.42, 8.04, 33.07], [2.58, 9.3, 32.32], [5.14, 7.34, 31.92], [2.41, 6.69, 31.65], [5.11, 4.61, 30.92], [3.67, 8.64, 30.48], [0.95, 6.15, 30.41], [2.0, 5.8, 28.98], [4.9, 7.19, 29.39], [3.68, 1.18, 47.1], [1.73, 15.8, 46.85], [0.23, 2.75, 45.93], [2.84, 17.02, 46.03], [4.19, 15.88, 45.3], [1.54, 0.92, 44.9], [4.03, 1.54, 44.52], [1.44, 3.54, 44.2], [0.05, 16.79, 43.44], [2.65, 2.32, 43.41], [3.8, 3.56, 42.62], [1.3, 1.58, 42.14], [3.66, 0.84, 42.09], [1.14, 15.97, 41.6], [4.92, 2.76, 40.83], [2.33, 0.12, 40.83], [3.53, 15.98, 40.05], [1.02, 0.79, 39.49], [3.34, 1.62, 39.55], [0.83, 3.5, 38.98], [4.6, 16.72, 38.21], [2.03, 2.29, 38.21], [3.22, 3.5, 37.44], [0.71, 1.62, 36.87], [3.03, 0.79, 36.93], [0.52, 15.97, 36.37], [4.29, 2.76, 35.59], [1.71, 0.12, 35.59], [2.91, 15.98, 34.82], [0.41, 0.86, 34.35], [2.8, 1.59, 34.26], [0.28, 3.55, 33.7], [4.07, 16.7, 32.95], [1.49, 2.32, 32.99], [2.71, 3.43, 32.07], [0.26, 1.37, 31.88], [2.71, 0.72, 31.39], [5.03, 15.73, 31.07], [4.09, 2.44, 30.4], [1.32, 16.77, 30.39], [2.24, 15.53, 29.32], [0.44, 0.87, 29.32], [3.68, 12.56, 47.1], [1.73, 10.11, 46.85], [0.23, 14.13, 45.93], [2.84, 11.33, 46.03], [4.19, 10.19, 45.3], [1.54, 12.3, 44.9], [4.03, 12.92, 44.52], [1.44, 14.92, 44.2], [0.05, 11.1, 43.44], [2.65, 13.69, 43.41], [3.8, 14.94, 42.62], [1.3, 12.96, 42.14], [3.66, 12.22, 42.09], [1.14, 10.28, 41.6], [4.92, 14.13, 40.83], [2.33, 11.5, 40.83], [3.53, 10.29, 40.05], [1.02, 12.17, 39.49], [3.34, 13.0, 39.55], [0.83, 14.88, 38.98], [4.6, 11.03, 38.21], [2.03, 13.67, 38.21], [3.22, 14.88, 37.44], [0.71, 12.99, 36.87], [3.03, 12.17, 36.93], [0.52, 10.28, 36.37], [4.29, 14.13, 35.59], [1.71, 11.5, 35.59], [2.91, 10.29, 34.82], [0.36, 12.24, 34.37], [2.72, 12.97, 34.27], [0.24, 14.98, 33.83], [4.0, 11.12, 33.02], [1.33, 13.69, 33.02], [2.49, 14.91, 32.14], [5.06, 12.95, 32.0], [2.37, 12.21, 31.6], [4.92, 10.39, 31.04], [3.64, 13.85, 30.45], [1.2, 11.41, 30.26], [2.0, 9.85, 29.61], [0.21, 12.8, 29.46]], "relaxed_positions_A": [[2.99, 4.75, 6.66], [5.01, 3.49, 7.4], [2.45, 5.61, 7.89], [0.86, 5.6, 8.09], [3.02, 7.14, 8.17], [2.59, 0.08, 9.24], [0.94, 0.11, 9.53], [3.09, 4.7, 9.23], [3.16, 1.97, 9.24], [0.94, 3.3, 10.01], [2.53, 3.33, 10.0], [0.02, 5.88, 10.49], [3.29, 7.96, 10.86], [3.18, 3.44, 11.51], [0.01, 1.59, 11.81], [2.62, 7.44, 12.27], [1.04, 7.46, 12.32], [3.33, 6.03, 12.65], [2.76, 4.27, 13.31], [1.06, 4.27, 13.31], [3.25, 0.0, 13.31], [3.33, 2.5, 13.97], [1.05, 1.07, 14.38], [2.64, 1.09, 14.4], [5.14, 7.06, 14.79], [3.33, 4.93, 15.08], [3.33, 0.66, 15.81], [5.14, 2.79, 16.1], [2.64, 5.36, 16.49], [1.05, 5.34, 16.5], [3.33, 6.77, 16.92], [2.76, 0.0, 17.58], [1.06, 0.0, 17.58], [3.25, 4.27, 17.58], [3.33, 1.77, 18.24], [1.05, 3.19, 18.65], [2.64, 3.17, 18.67], [5.14, 5.75, 19.06], [3.33, 7.88, 19.34], [3.33, 3.61, 20.08], [5.14, 1.48, 20.37], [2.64, 7.44, 20.75], [1.05, 7.46, 20.77], [3.33, 6.03, 21.19], [2.76, 4.27, 21.85], [1.06, 4.27, 21.85], [3.25, 0.0, 21.85], [3.33, 2.5, 22.5], [1.02, 1.1, 22.87], [2.61, 1.1, 22.88], [5.11, 7.0, 23.33], [3.18, 5.02, 23.67], [3.27, 0.55, 24.27], [5.08, 2.65, 24.77], [2.46, 5.25, 25.11], [0.87, 5.25, 25.05], [3.07, 6.66, 25.76], [2.59, 16.97, 25.87], [0.92, 16.8, 25.66], [3.01, 3.97, 26.05], [2.94, 1.44, 26.81], [0.82, 3.1, 27.19], [2.39, 2.92, 27.28], [4.78, 5.39, 27.52], [3.19, 3.27, 28.62], [2.99, 13.29, 6.66], [5.01, 12.03, 7.4], [2.45, 14.14, 7.89], [0.86, 14.14, 8.09], [3.02, 15.68, 8.17], [2.59, 8.61, 9.24], [0.94, 8.64, 9.53], [3.09, 13.23, 9.23], [3.16, 10.5, 9.24], [0.94, 11.83, 10.01], [2.53, 11.86, 10.0], [0.02, 14.41, 10.49], [3.29, 16.49, 10.86], [3.18, 11.98, 11.51], [0.01, 10.12, 11.81], [2.62, 15.98, 12.27], [1.04, 15.99, 12.32], [3.33, 14.57, 12.65], [2.76, 12.8, 13.31], [1.06, 12.8, 13.31], [3.25, 8.53, 13.31], [3.33, 11.04, 13.97], [1.05, 9.61, 14.38], [2.64, 9.63, 14.4], [5.14, 15.59, 14.79], [3.33, 13.46, 15.08], [3.33, 9.19, 15.81], [5.14, 11.32, 16.1], [2.64, 13.89, 16.49], [1.05, 13.88, 16.5], [3.33, 15.3, 16.92], [2.76, 8.53, 17.58], [1.06, 8.53, 17.58], [3.25, 12.8, 17.58], [3.33, 10.3, 18.24], [1.05, 11.73, 18.65], [2.64, 11.71, 18.67], [5.14, 14.28, 19.06], [3.33, 16.41, 19.34], [3.33, 12.14, 20.08], [5.14, 10.01, 20.37], [2.64, 15.98, 20.75], [1.05, 16.0, 20.77], [3.33, 14.57, 21.19], [2.76, 12.8, 21.85], [1.06, 12.8, 21.85], [3.25, 8.53, 21.85], [3.33, 11.04, 22.5], [1.03, 9.62, 22.84], [2.6, 9.64, 22.88], [0.04, 15.5, 23.29], [3.41, 13.48, 23.67], [3.25, 9.14, 24.31], [5.13, 11.2, 24.73], [2.72, 13.74, 25.12], [1.13, 13.77, 24.99], [3.29, 15.16, 25.79], [2.57, 8.56, 25.95], [0.92, 8.56, 25.68], [3.28, 12.61, 26.21], [3.12, 10.08, 26.96], [0.95, 11.67, 26.98], [2.49, 11.57, 27.34], [0.37, 14.28, 27.39], [2.74, 12.28, 28.81], [3.68, 6.87, 47.14], [1.73, 4.42, 46.89], [0.24, 8.44, 45.97], [2.85, 5.65, 46.07], [4.2, 4.51, 45.34], [1.55, 6.61, 44.94], [4.03, 7.23, 44.56], [1.44, 9.23, 44.24], [0.05, 5.41, 43.48], [2.66, 8.01, 43.45], [3.8, 9.26, 42.67], [1.3, 7.27, 42.18], [3.66, 6.53, 42.13], [1.14, 4.6, 41.64], [4.92, 8.45, 40.87], [2.34, 5.81, 40.87], [3.54, 4.6, 40.1], [1.02, 6.48, 39.53], [3.34, 7.31, 39.59], [0.83, 9.19, 39.02], [4.61, 5.34, 38.25], [2.03, 7.98, 38.25], [3.23, 9.19, 37.48], [0.71, 7.31, 36.91], [3.03, 6.48, 36.98], [0.52, 4.6, 36.41], [4.3, 8.45, 35.64], [1.72, 5.81, 35.64], [2.92, 4.6, 34.86], [0.39, 6.51, 34.35], [2.74, 7.27, 34.35], [0.24, 9.28, 33.82], [3.98, 5.39, 32.94], [1.42, 8.02, 33.09], [2.58, 9.3, 32.34], [5.15, 7.33, 31.92], [2.41, 6.7, 31.65], [5.12, 4.6, 30.91], [3.65, 8.66, 30.45], [0.96, 6.14, 30.4], [2.01, 5.82, 28.98], [4.91, 7.19, 29.38], [3.68, 1.18, 47.14], [1.73, 15.8, 46.89], [0.24, 2.75, 45.97], [2.85, 17.03, 46.07], [4.2, 15.89, 45.34], [1.55, 0.92, 44.94], [4.03, 1.54, 44.56], [1.44, 3.54, 44.24], [0.05, 16.79, 43.48], [2.66, 2.32, 43.45], [3.8, 3.57, 42.67], [1.3, 1.58, 42.18], [3.66, 0.84, 42.13], [1.14, 15.98, 41.64], [4.92, 2.76, 40.87], [2.34, 0.12, 40.87], [3.54, 15.98, 40.1], [1.02, 0.79, 39.53], [3.34, 1.62, 39.59], [0.83, 3.5, 39.02], [4.61, 16.72, 38.25], [2.03, 2.29, 38.25], [3.23, 3.5, 37.48], [0.71, 1.62, 36.91], [3.03, 0.79, 36.98], [0.52, 15.98, 36.41], [4.3, 2.76, 35.64], [1.72, 0.12, 35.64], [2.92, 15.98, 34.86], [0.42, 0.87, 34.39], [2.8, 1.58, 34.27], [0.29, 3.55, 33.71], [4.07, 16.71, 32.97], [1.5, 2.31, 33.01], [2.71, 3.44, 32.09], [0.3, 1.34, 31.9], [2.73, 0.73, 31.37], [5.03, 15.74, 31.07], [4.11, 2.46, 30.39], [1.32, 16.79, 30.4], [2.23, 15.57, 29.31], [0.45, 0.88, 29.31], [3.68, 12.56, 47.14], [1.73, 10.11, 46.89], [0.24, 14.13, 45.97], [2.85, 11.34, 46.07], [4.2, 10.2, 45.34], [1.55, 12.3, 44.94], [4.03, 12.92, 44.56], [1.44, 14.92, 44.24], [0.05, 11.1, 43.48], [2.66, 13.7, 43.45], [3.8, 14.95, 42.67], [1.3, 12.96, 42.18], [3.66, 12.22, 42.13], [1.14, 10.29, 41.64], [4.92, 14.14, 40.87], [2.34, 11.5, 40.87], [3.54, 10.29, 40.1], [1.02, 12.17, 39.53], [3.34, 13.0, 39.59], [0.83, 14.88, 39.02], [4.61, 11.03, 38.25], [2.03, 13.67, 38.25], [3.23, 14.88, 37.48], [0.71, 13.0, 36.91], [3.03, 12.17, 36.98], [0.52, 10.29, 36.41], [4.3, 14.14, 35.64], [1.72, 11.5, 35.64], [2.92, 10.29, 34.86], [0.37, 12.25, 34.41], [2.73, 12.96, 34.29], [0.26, 14.98, 33.85], [4.0, 11.13, 33.04], [1.34, 13.69, 33.04], [2.48, 14.94, 32.16], [5.07, 12.96, 32.0], [2.37, 12.22, 31.61], [4.91, 10.42, 31.03], [3.62, 13.88, 30.44], [1.19, 11.44, 30.26], [1.97, 9.89, 29.59], [0.22, 12.83, 29.45]], "largest_force_eV_per_A": 0.076}, "notes_on_the_results": {"warnings": ["GdTaO₄'s bare levels, and so the dipole, are those of its partly filled plane, and may be far from a real surface's. So may the line-up, where the crystals hardly bond.", "The joined cell has rearranged, moving an atom of O in GdTaO₄ by 1.4 Å, and another search could end elsewhere.", "Alone, the slab of GdTaO₄ has rearranged, moving an atom of O by 2.2 Å. Its bare levels are that slab's, and the work is measured against it."]}, "run_times": ["structure search with the learned potential PET-MAD and D3 (256 atoms): 719 s on 16 vCPUs (AMD EPYC).", "r²SCAN+rVV10 potentials and edges of a bulk crystal in our DFT code (26 atoms): 10 s on 16 vCPUs (AMD EPYC).", "HSE06 band edges of a bulk crystal in our DFT code (26 atoms): 10 s on 60 vCPUs (AMD EPYC).", "r²SCAN+rVV10 potentials and edges of a bulk crystal in our DFT code (12 atoms): 5 s on 16 vCPUs (AMD EPYC).", "HSE06 band edges of a bulk crystal in our DFT code (12 atoms): 31 s on 16 vCPUs (AMD EPYC).", "r²SCAN+rVV10 relaxation of a slab in our DFT code, 3 runs (126 to 256 atoms): 982 to 10,796 s each on 16 vCPUs (Intel Xeon).", "r²SCAN+rVV10 single point of a slab in our DFT code, 2 runs (126 to 256 atoms): 296 to 3,197 s each on 16 vCPUs (Intel Xeon).", "r²SCAN+rVV10 relaxation of a slab in our DFT code (130 atoms): 198 s on 16 vCPUs (Intel Xeon).", "r²SCAN+rVV10 single point of a slab in our DFT code (130 atoms): 80 s on 16 vCPUs (Intel Xeon)."]}